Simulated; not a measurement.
{"formula": "Ba3HfIr2O9", "space_group": "P6_3/mmc", "property": "Bader charges", "method": {"name": "r²SCAN, with Bader's analysis of the density", "program": "our DFT code", "known_error": "In our tests on over 100 crystals, our DFT code's and VASP's mean charges of an element differed by 0.01 e in the median, and by about 0.3 e at most, in perchlorates, where our DFT code's match a calculation with all the electrons."}, "notes": ["Sites are numbered by element in the order of the structure's list, and are given only where an element's atoms differ by 0.05 e or more.", "A Bader charge is not an oxidation state: in a salt it's usually smaller, and in an alloy it also counts how the atoms share the space.", "Our own script averages the atoms' charges, and gives any maximum of the density on a bond between two like atoms of a non-metal or metalloid to those atoms.", "Electrons between the atoms, as in an electride, count as an atom's unless the density has a maximum there.", "The values leave out spin–orbit coupling.", "The remaining notes are on the crystal's structure and ground state.", "The ground state's band edges weren't searched for again with spin–orbit coupling, so its gap with that may be too wide. The ground state's two gaps alone don't show whether spin–orbit coupling has inverted the bands."], "caution": "The crystal's structure or ground state is in some doubt; see the notes after the results.", "values": {"mean_charges_e": {"Ba": 1.61, "Hf": 2.65, "Ir": 1.69, "O": -1.21}, "charges_of_unlike_sites_e": {"O1": -1.09, "O2": -1.27}, "mean_basin_volumes_Å3": {"Ba": 21.6, "Hf": 9.7, "Ir": 11.6, "O": 12.2}}, "structure": {"cell": {"a": 5.799, "c": 14.275}, "sites": [["Ba", "2b", 0, 0, 0.25], ["Ba", "4f", "1/3", "2/3", 0.0935], ["Hf", "2a", 0, 0, 0], ["Ir", "4f", "1/3", "2/3", 0.6638], ["O", "6h", 0.506, 0.012, 0.25], ["O", "12k", 0.1695, 0.339, 0.5825]], "relaxed_in": "r²SCAN", "starting_structure": "a guess, made by putting other elements into another crystal's structure, and relaxing or resizing it with learned potentials"}, "ground_state": {"method": "r²SCAN", "program": "our DFT code", "energy_above_hull_meV_per_atom": 0, "magnetic_order": "none"}, "notes_on_the_results": {"notes": ["The remaining notes are on the crystal's structure and ground state.", "The ground state's bands, in r²SCAN, touch or overlap only slightly, and that functional can close a real gap."]}, "run_times": {"this_property": ["Our DFT code, r²SCAN single point with Bader charges (30 atoms, 324 k-points): 25 s on 16 vCPUs (AMD EPYC)."]}}